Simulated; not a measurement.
{"material": "Fm-3m NaCl(110) on R-3m BaGeF₆(11-20)", "family": "junctions of semiconductors and insulators", "design": {"substrate": "BaGeF6", "film": "NaCl", "fit": 1}, "method": "One abrupt interface between two stoichiometric slabs in vacuum, at 0 K, with the film strained to the substrate. Indices are on the axes of each space group's standard setting. Each crystal was relaxed beforehand in r²SCAN+rVV10 in VASP. The learned potential PET-MAD ranked its faces and endings, and with D3 chose the arrangement, and but for magnetic metals and some other magnets set the film's thinning and inner displacements and each slab's far face, which DFT holds as they are. r²SCAN+rVV10 in our DFT code (PAW, 480 eV, dipole correction) relaxed up to 6 Å on each side of the interface, and the same atoms of each slab alone, for up to three pairs of endings. The values are those of the pair with the highest work of separation less the cost of its two cuts, which is the potential's less what the bare slabs gain in DFT. Band edges are those of the unstrained bulk crystals in HSE06, plus any spin–orbit shift from r²SCAN in VASP, lined up by the atoms' potentials in each slab's middle, and followed to the interface along any field there.", "check_against_measurements": {"summary": "The valence offsets were compared with published measurements on 103 pairs, whatever face was measured, and the conduction offsets on 40, many of them derived from measured gaps. They were 0.91 and 0.93 eV off (root mean square). Half of the valence offsets were within 0.38 eV, but 19 missed by over 1 eV, and the worst by 3.9 eV. Sorted afterwards, those with a face that is said to be made neutral by a partly filled plane, or with a warning of a field, did no better than predicting no change, and those with a gap of over 6 eV were about 1.2 eV off. The work and the dipole are unchecked. About a fifth of the library was added after this comparison: most of its magnets, ordered alloys and semimetals, every crystal of over 24 atoms, and those with Pr, Nd or a noble gas.", "properties": {"valence offset": {"bar": "missed, with a mean error in a change of 0.92 eV, against a bar of 0.35 and 1.76 for predicting no change", "least_change_taken_as_resolved": "0.95 eV"}, "conduction offset": {"bar": "missed, with a mean error in a change of 0.70 eV, against a bar of 0.35 and 1.42 for predicting no change", "least_change_taken_as_resolved": "0.95 eV"}}}, "known_limit": "Our DFT code often warns that a k-mesh, which is shifted off Γ, lacks the crystal's symmetry. For 107 bulk crystals with that warning, the HSE06 gaps were within 0.1 eV of VASP's. Its effect on the slabs is untested.", "warnings": ["Nothing tests how far the two crystals would react in time, or whether this interface could be grown. Other faces, endings or oxygen contents can give very different values."], "substrate": {"formula": "BaGeF6", "space_group": "R-3m", "lattice_lengths_A": [7.271, 7.271, 7.058], "face": "(11-20)", "cells_in_the_ending": 1, "outer_planes_before_relaxing": "F₂, BaGeF₂ at 1.3 Å, F₂ at 2.5 Å", "on_the_relaxed_bare_face": "each element's outermost atom lies at a depth of 0.0 Å for F, 1.2 Å for Ge and 1.4 Å for Ba", "hse06_gap_eV": 8.56, "r2scan_rvv10_gap_without_spin_orbit_coupling_eV": 7.0, "spin_orbit_coupling_included": true, "bare_ionisation_energy_eV": 10.69, "bare_electron_affinity_eV": 2.14}, "film": {"formula": "NaCl", "space_group": "Fm-3m", "lattice_lengths_A": [5.551, 5.551, 5.551], "face": "(110)", "cells_in_the_ending": 1, "outer_planes_before_relaxing": "NaCl, NaCl at 2.0 Å", "on_the_relaxed_bare_face": "each element's outermost atom lies at a depth of 0.0 Å for Cl and 0.2 Å for Na", "note": "The lattice lengths are the unstrained crystal's, and the bare levels the strained film's.", "hse06_gap_eV": 6.69, "r2scan_rvv10_gap_without_spin_orbit_coupling_eV": 6.02, "spin_orbit_coupling_included": false, "bare_ionisation_energy_eV": 7.77, "bare_electron_affinity_eV": 1.09}, "fit": "5 cells of NaCl(110) on 4 of BaGeF₆(11-20), with [1-1-2] along [0001], in 118.5 Å² and 260 atoms; the film is strained by +4.8% and +3.8% in the plane and −3.0% along its normal", "values": {"valence_offset_eV": 2.9, "conduction_offset_eV": 1.03, "work_of_separation_J_per_m2": 0.29, "shortest_distance_across_A": 2.33, "interface_dipole_eV": -0.02, "alignment": "staggered (type II), with the lower conduction edge in BaGeF₆ and the higher valence edge in NaCl"}, "standard_errors": {}, "definitions": {"valence_offset_eV": "The film's valence edge less the substrate's.", "conduction_offset_eV": "The film's conduction edge less the substrate's.", "work_of_separation_J_per_m2": "The energy to part the interface into two relaxed slabs, with the film still strained.", "shortest_distance_across_A": "The shortest distance between an atom of the substrate and one of the film.", "interface_dipole_eV": "How far joining raises the film's levels against the substrate's, from where a common vacuum level puts them."}, "search": ["the learned potential PET-MAD, with D3's dispersion, relaxed 32 placings, and has a work of separation of 0.34 J/m² for this one", "BaGeF₆ ends, before relaxing and in one cell of its face, in F₂, BaGeF₂ at 1.3 Å, F₂ at 2.5 Å", "NaCl ends, before relaxing and in one cell of its face, in NaCl, NaCl at 2.0 Å"], "other_endings": [], "bonding": "shortest distance across 2.33 Å (Na–F, the film's atom first); contacts within 1.17 times their covalent radii and 0.7 Å of both atoms' shortest: Na–F 5.1 per nm² at 2.33–2.52 Å, Cl–Ba 2.5 per nm² at 3.22–3.25 Å", "structure": {"cell_A": [[3.451, 6.157, 0.0], [-15.798, 6.157, 0.0], [0.0, 0.0, 50.4]], "symbols": "F F Ba Ge F F F F F F Ba Ge F F F F F F Ba Ge F F F F F F Ba Ge F F F F F F Ba Ge F F F F F F Ba Ge F F F F F F Ba Ge F F F F F F Ba Ge F F F F F F Ba Ge F F F F F F Ba Ge F F F F F F Ba Ge F F F F F F Ba Ge F F F F F F Ba Ge F F F F F F Ba Ge F F F F F F Ba Ge F F F F F F Ba Ge F F F F F F Ba Ge F F F F F F Ba Ge F F F F F F Ba Ge F F F F F F Ba Ge F F F F Na Cl Na Cl Na Cl Na Cl Na Cl Na Cl Na Cl Na Cl Na Cl Na Cl Na Cl Na Cl Na Cl Na Cl Na Cl Na Cl Na Cl Na Cl Na Cl Na Cl Na Cl Na Cl Na Cl Na Cl Na Cl Na Cl Na Cl Na Cl Na Cl Na Cl Na Cl Na Cl Na Cl Na Cl Na Cl Na Cl Na Cl Na Cl Na Cl Na Cl Na Cl Na Cl Na Cl Na Cl Na Cl Na Cl Na Cl Na Cl Na Cl Na Cl", "substrate_atoms": 160, "positions_from_the_learned_potential_A": [[-8.14, 9.94, 7.05], [-10.38, 8.53, 7.06], [-6.17, 6.15, 8.41], [-9.26, 9.23, 8.24], [-8.43, 7.61, 8.27], [-10.08, 10.86, 8.27], [-10.37, 8.62, 9.55], [-8.15, 9.85, 9.55], [-7.43, 6.74, 10.76], [-11.09, 11.73, 10.76], [-6.85, 9.23, 11.95], [-8.58, 6.16, 12.02], [-9.21, 10.67, 12.0], [-9.31, 7.8, 12.0], [-11.1, 11.73, 13.26], [-7.42, 6.74, 13.26], [-8.1, 9.82, 14.38], [-10.42, 8.65, 14.38], [-6.17, 6.16, 15.64], [-9.26, 9.24, 15.64], [-8.52, 7.59, 15.64], [-10.0, 10.88, 15.64], [-10.42, 8.65, 16.89], [-8.1, 9.82, 16.89], [-7.42, 6.74, 18.02], [-11.1, 11.73, 18.02], [-6.86, 9.2, 19.27], [-8.57, 6.12, 19.28], [-9.2, 10.64, 19.21], [-9.32, 7.76, 19.35], [-11.05, 11.64, 20.52], [-7.4, 6.69, 20.53], [-8.43, 9.73, 21.62], [-10.65, 8.53, 21.94], [-11.11, 5.97, 22.89], [-9.35, 9.08, 23.05], [-8.64, 7.43, 22.91], [-10.16, 10.72, 23.22], [-10.3, 8.44, 24.46], [-8.02, 9.65, 24.04], [-6.78, 3.78, 7.05], [-5.57, 8.53, 7.06], [-1.36, 6.15, 8.41], [-4.45, 9.23, 8.24], [-3.62, 7.61, 8.27], [-8.72, 4.7, 8.27], [-5.56, 8.62, 9.55], [-6.79, 3.69, 9.55], [-2.62, 6.74, 10.76], [-9.73, 5.57, 10.76], [-5.49, 3.08, 11.95], [-3.77, 6.16, 12.02], [-7.85, 4.51, 12.0], [-4.5, 7.8, 12.0], [-9.74, 5.57, 13.26], [-2.61, 6.74, 13.26], [-6.74, 3.67, 14.38], [-5.61, 8.65, 14.38], [-1.36, 6.16, 15.64], [-7.9, 3.08, 15.64], [-3.71, 7.59, 15.64], [-8.63, 4.73, 15.64], [-5.61, 8.65, 16.89], [-6.74, 3.67, 16.89], [-2.61, 6.74, 18.02], [-9.74, 5.57, 18.02], [-5.48, 3.1, 19.28], [-3.76, 6.16, 19.28], [-7.85, 4.48, 19.23], [-4.49, 7.81, 19.3], [-9.72, 5.49, 20.53], [-2.57, 6.76, 20.5], [-6.82, 3.78, 21.64], [-5.65, 8.67, 21.79], [-6.19, 6.24, 23.09], [-7.86, 3.14, 22.94], [-3.59, 7.67, 22.9], [-8.71, 4.74, 23.06], [-5.35, 8.63, 24.3], [-6.71, 3.8, 24.13], [-12.96, 9.94, 7.05], [0.61, 2.37, 7.06], [-10.98, 6.15, 8.41], [-14.07, 9.23, 8.24], [-13.24, 7.61, 8.27], [0.9, 4.7, 8.27], [0.62, 2.46, 9.55], [-12.96, 9.85, 9.55], [-12.24, 6.74, 10.76], [-0.1, 5.57, 10.76], [-11.67, 9.23, 11.95], [-13.39, 6.16, 12.02], [1.78, 4.51, 12.0], [-14.12, 7.8, 12.0], [-0.11, 5.57, 13.26], [-12.23, 6.74, 13.26], [-12.91, 9.82, 14.38], [0.57, 2.49, 14.38], [-10.99, 6.16, 15.64], [1.73, 3.08, 15.64], [-13.34, 7.59, 15.64], [0.99, 4.73, 15.64], [0.57, 2.49, 16.89], [-12.91, 9.82, 16.89], [-12.23, 6.74, 18.02], [-0.11, 5.57, 18.02], [-11.65, 9.19, 19.26], [-13.38, 6.12, 19.25], [1.79, 4.52, 19.26], [-14.12, 7.76, 19.31], [-0.07, 5.58, 20.53], [-12.23, 6.68, 20.52], [-13.02, 9.82, 21.61], [0.58, 2.46, 21.63], [-12.36, 12.27, 22.7], [1.71, 3.04, 22.92], [-13.33, 7.56, 22.92], [0.94, 4.68, 23.0], [0.51, 2.35, 24.08], [-12.87, 9.86, 24.06], [-1.97, 3.78, 7.05], [-4.21, 2.37, 7.06], [-12.34, 12.31, 8.41], [-3.09, 3.07, 8.24], [-2.26, 1.45, 8.27], [-3.91, 4.7, 8.27], [-4.19, 2.46, 9.55], [-1.97, 3.69, 9.55], [-1.26, 0.59, 10.76], [-4.92, 5.57, 10.76], [-0.68, 3.08, 11.95], [1.05, 6.16, 12.02], [-3.04, 4.51, 12.0], [-3.13, 1.64, 12.0], [-4.93, 5.57, 13.26], [-1.25, 0.59, 13.26], [-1.93, 3.67, 14.38], [-4.25, 2.49, 14.38], [-0.0, 0.0, 15.64], [-3.09, 3.08, 15.64], [-2.35, 1.43, 15.64], [-3.82, 4.73, 15.64], [-4.25, 2.49, 16.89], [-1.93, 3.67, 16.89], [-1.25, 0.59, 18.02], [-4.93, 5.57, 18.02], [-0.69, 3.1, 19.26], [1.04, 6.16, 19.25], [-3.02, 4.52, 19.3], [-3.13, 1.64, 19.28], [-4.88, 5.59, 20.56], [-1.25, 0.61, 20.51], [-1.81, 3.8, 21.94], [-4.05, 2.63, 21.7], [-1.25, 6.29, 22.9], [-3.04, 3.18, 23.1], [-2.21, 1.54, 23.1], [-3.76, 4.85, 23.14], [-4.27, 2.5, 24.15], [-2.01, 3.73, 24.5], [-4.36, 2.27, 43.16], [-3.53, 7.19, 43.35], [-2.63, 5.35, 41.53], [-5.26, 4.12, 41.44], [-4.37, 2.27, 39.51], [-3.53, 7.19, 39.55], [-4.42, 9.04, 37.64], [-0.03, 6.58, 37.64], [-4.37, 2.27, 35.73], [-3.53, 7.19, 35.73], [-2.65, 5.34, 33.83], [-5.26, 4.11, 33.83], [-4.37, 2.27, 31.92], [-3.53, 7.19, 31.92], [-2.68, 5.33, 30.01], [-0.05, 6.58, 30.03], [-4.36, 2.18, 28.02], [-3.52, 7.25, 28.07], [-2.73, 5.15, 26.4], [-0.36, 6.29, 26.04], [-6.14, 5.97, 43.16], [-8.76, 4.73, 43.35], [-4.41, 9.04, 41.53], [-7.04, 7.81, 41.44], [-6.15, 5.96, 39.51], [-8.76, 4.73, 39.55], [-9.65, 6.58, 37.64], [-5.26, 4.11, 37.64], [-6.15, 5.96, 35.73], [-8.76, 4.73, 35.73], [-4.42, 9.04, 33.83], [-7.04, 7.81, 33.83], [-6.15, 5.96, 31.92], [-8.76, 4.73, 31.92], [-4.42, 9.04, 30.0], [-5.27, 4.1, 30.1], [-6.14, 5.99, 28.2], [-8.83, 4.65, 28.08], [-7.55, 3.07, 26.23], [-5.13, 4.25, 26.52], [-13.15, 7.2, 43.16], [-12.32, 12.12, 43.35], [-11.42, 10.28, 41.53], [-14.04, 9.04, 41.44], [-13.16, 7.19, 39.51], [-12.32, 12.12, 39.55], [-0.87, 1.65, 37.64], [-12.27, 5.34, 37.64], [-13.16, 7.19, 35.73], [-12.32, 12.12, 35.73], [-11.43, 10.27, 33.83], [-14.05, 9.04, 33.83], [-13.16, 7.19, 31.92], [-12.32, 12.12, 31.92], [-11.48, 10.31, 29.94], [-12.23, 5.33, 30.0], [-13.18, 7.08, 28.14], [-12.32, 12.15, 27.9], [-11.58, 9.8, 26.0], [-12.03, 5.72, 26.02], [-7.92, 9.66, 43.16], [-10.54, 8.43, 43.35], [-9.64, 6.58, 41.53], [-12.27, 5.35, 41.44], [-7.93, 9.65, 39.51], [-10.54, 8.42, 39.55], [-11.43, 10.27, 37.64], [-7.04, 7.81, 37.64], [-7.93, 9.65, 35.73], [-10.54, 8.42, 35.73], [-9.65, 6.58, 33.83], [-12.27, 5.34, 33.83], [-7.93, 9.65, 31.92], [-10.54, 8.42, 31.92], [-9.65, 6.58, 30.0], [-7.05, 7.82, 30.02], [-7.87, 9.63, 27.84], [-10.43, 8.55, 28.14], [-9.64, 6.73, 26.41], [-7.17, 7.32, 26.12], [0.87, 4.73, 43.16], [-1.75, 3.5, 43.35], [-0.85, 1.66, 41.53], [-0.03, 6.58, 41.44], [0.86, 4.73, 39.51], [-1.75, 3.5, 39.55], [-2.65, 5.34, 37.64], [-14.05, 9.04, 37.64], [0.86, 4.73, 35.73], [-1.76, 3.5, 35.73], [-0.87, 1.65, 33.83], [-0.03, 6.58, 33.83], [0.86, 4.73, 31.92], [-1.76, 3.5, 31.92], [-0.79, 1.63, 29.96], [-14.04, 9.04, 30.16], [0.89, 4.88, 28.12], [-1.79, 3.42, 28.19], [-0.66, 2.32, 26.03], [-14.0, 9.07, 26.72]], "relaxed_positions_A": [[-8.14, 9.94, 7.05], [-10.38, 8.53, 7.06], [-6.17, 6.15, 8.41], [-9.26, 9.23, 8.24], [-8.43, 7.61, 8.27], [-10.08, 10.86, 8.27], [-10.37, 8.62, 9.55], [-8.15, 9.85, 9.55], [-7.43, 6.74, 10.76], [-11.09, 11.73, 10.76], [-6.85, 9.23, 11.95], [-8.58, 6.16, 12.02], [-9.21, 10.67, 12.0], [-9.31, 7.8, 12.0], [-11.1, 11.73, 13.26], [-7.42, 6.74, 13.26], [-8.1, 9.82, 14.38], [-10.42, 8.65, 14.38], [-6.17, 6.16, 15.64], [-9.26, 9.24, 15.64], [-8.52, 7.59, 15.64], [-10.0, 10.88, 15.64], [-10.42, 8.65, 16.89], [-8.1, 9.82, 16.89], [-7.42, 6.74, 18.02], [-11.1, 11.73, 18.02], [-6.86, 9.2, 19.3], [-8.57, 6.13, 19.28], [-9.21, 10.65, 19.21], [-9.32, 7.77, 19.32], [-11.07, 11.67, 20.52], [-7.41, 6.69, 20.53], [-8.39, 9.72, 21.56], [-10.63, 8.54, 21.86], [-11.11, 5.99, 22.9], [-9.34, 9.09, 22.99], [-8.64, 7.42, 22.85], [-10.13, 10.73, 23.12], [-10.32, 8.47, 24.38], [-8.0, 9.65, 23.98], [-6.78, 3.78, 7.05], [-5.57, 8.53, 7.06], [-1.36, 6.15, 8.41], [-4.45, 9.23, 8.24], [-3.62, 7.61, 8.27], [-8.72, 4.7, 8.27], [-5.56, 8.62, 9.55], [-6.79, 3.69, 9.55], [-2.62, 6.74, 10.76], [-9.73, 5.57, 10.76], [-5.49, 3.08, 11.95], [-3.77, 6.16, 12.02], [-7.85, 4.51, 12.0], [-4.5, 7.8, 12.0], [-9.74, 5.57, 13.26], [-2.61, 6.74, 13.26], [-6.74, 3.67, 14.38], [-5.61, 8.65, 14.38], [-1.36, 6.16, 15.64], [-7.9, 3.08, 15.64], [-3.71, 7.59, 15.64], [-8.63, 4.73, 15.64], [-5.61, 8.65, 16.89], [-6.74, 3.67, 16.89], [-2.61, 6.74, 18.02], [-9.74, 5.57, 18.02], [-5.48, 3.1, 19.3], [-3.76, 6.17, 19.28], [-7.85, 4.48, 19.23], [-4.5, 7.81, 19.28], [-9.73, 5.51, 20.52], [-2.58, 6.77, 20.51], [-6.81, 3.75, 21.62], [-5.65, 8.65, 21.76], [-6.2, 6.24, 23.12], [-7.87, 3.12, 22.92], [-3.6, 7.66, 22.9], [-8.71, 4.72, 23.0], [-5.37, 8.64, 24.29], [-6.71, 3.79, 24.11], [-12.96, 9.94, 7.05], [0.61, 2.37, 7.06], [-10.98, 6.15, 8.41], [-14.07, 9.23, 8.24], [-13.24, 7.61, 8.27], [0.9, 4.7, 8.27], [0.62, 2.46, 9.55], [-12.96, 9.85, 9.55], [-12.24, 6.74, 10.76], [-0.1, 5.57, 10.76], [-11.67, 9.23, 11.95], [-13.39, 6.16, 12.02], [1.78, 4.51, 12.0], [-14.12, 7.8, 12.0], [-0.11, 5.57, 13.26], [-12.23, 6.74, 13.26], [-12.91, 9.82, 14.38], [0.57, 2.49, 14.38], [-10.99, 6.16, 15.64], [1.73, 3.08, 15.64], [-13.34, 7.59, 15.64], [0.99, 4.73, 15.64], [0.57, 2.49, 16.89], [-12.91, 9.82, 16.89], [-12.23, 6.74, 18.02], [-0.11, 5.57, 18.02], [-11.65, 9.2, 19.29], [-13.38, 6.13, 19.25], [1.78, 4.52, 19.25], [-14.13, 7.77, 19.28], [-0.09, 5.58, 20.53], [-12.24, 6.69, 20.52], [-13.0, 9.83, 21.58], [0.61, 2.46, 21.6], [-12.35, 12.29, 22.74], [1.72, 3.06, 22.9], [-13.32, 7.58, 22.93], [0.95, 4.7, 22.94], [0.49, 2.39, 24.03], [-12.85, 9.9, 24.02], [-1.97, 3.78, 7.05], [-4.21, 2.37, 7.06], [-12.34, 12.31, 8.41], [-3.09, 3.07, 8.24], [-2.26, 1.45, 8.27], [-3.91, 4.7, 8.27], [-4.19, 2.46, 9.55], [-1.97, 3.69, 9.55], [-1.26, 0.59, 10.76], [-4.92, 5.57, 10.76], [-0.68, 3.08, 11.95], [1.05, 6.16, 12.02], [-3.04, 4.51, 12.0], [-3.13, 1.64, 12.0], [-4.93, 5.57, 13.26], [-1.25, 0.59, 13.26], [-1.93, 3.67, 14.38], [-4.25, 2.49, 14.38], [0.0, 0.0, 15.64], [-3.09, 3.08, 15.64], [-2.35, 1.43, 15.64], [-3.82, 4.73, 15.64], [-4.25, 2.49, 16.89], [-1.93, 3.67, 16.89], [-1.25, 0.59, 18.02], [-4.93, 5.57, 18.02], [-0.69, 3.1, 19.3], [1.04, 6.16, 19.25], [-3.02, 4.52, 19.29], [-3.13, 1.64, 19.26], [-4.9, 5.59, 20.55], [-1.25, 0.6, 20.51], [-1.81, 3.79, 21.88], [-4.05, 2.62, 21.63], [-1.25, 6.27, 22.91], [-3.05, 3.18, 23.04], [-2.22, 1.55, 23.06], [-3.78, 4.84, 23.04], [-4.3, 2.5, 24.07], [-2.02, 3.75, 24.43], [-4.34, 2.26, 43.17], [-3.51, 7.18, 43.35], [-2.62, 5.34, 41.53], [-5.24, 4.1, 41.45], [-4.36, 2.25, 39.51], [-3.51, 7.18, 39.56], [-4.41, 9.02, 37.64], [-0.01, 6.56, 37.64], [-4.35, 2.25, 35.74], [-3.52, 7.18, 35.74], [-2.63, 5.33, 33.83], [-5.24, 4.1, 33.83], [-4.35, 2.25, 31.93], [-3.52, 7.18, 31.93], [-2.65, 5.33, 30.04], [-0.02, 6.57, 29.98], [-4.32, 2.19, 28.0], [-3.48, 7.26, 28.02], [-2.64, 5.18, 26.41], [-0.24, 6.29, 25.96], [-6.12, 5.95, 43.17], [-8.74, 4.72, 43.35], [-4.39, 9.03, 41.53], [-7.02, 7.8, 41.45], [-6.14, 5.95, 39.51], [-8.74, 4.72, 39.56], [-9.64, 6.56, 37.64], [-5.24, 4.1, 37.64], [-6.13, 5.95, 35.74], [-8.75, 4.71, 35.74], [-4.41, 9.02, 33.83], [-7.02, 7.79, 33.83], [-6.13, 5.95, 31.93], [-8.75, 4.71, 31.93], [-4.4, 9.02, 30.02], [-5.25, 4.1, 30.06], [-6.12, 5.98, 28.14], [-8.82, 4.6, 28.07], [-7.5, 3.09, 26.21], [-5.06, 4.27, 26.44], [-13.13, 7.18, 43.17], [-12.3, 12.11, 43.35], [-11.4, 10.26, 41.53], [-14.03, 9.03, 41.45], [-13.14, 7.18, 39.51], [-12.3, 12.1, 39.56], [-0.85, 1.64, 37.64], [-12.25, 5.33, 37.64], [-13.14, 7.18, 35.74], [-12.31, 12.1, 35.74], [-11.42, 10.26, 33.83], [-14.03, 9.02, 33.83], [-13.14, 7.18, 31.93], [-12.31, 12.1, 31.93], [-11.46, 10.29, 29.97], [-12.23, 5.31, 29.96], [-13.17, 7.1, 28.13], [-12.3, 12.15, 27.83], [-11.52, 9.87, 26.03], [-12.11, 5.64, 25.98], [-7.9, 9.65, 43.17], [-10.52, 8.41, 43.35], [-9.62, 6.57, 41.53], [-12.25, 5.33, 41.45], [-7.91, 9.64, 39.51], [-10.52, 8.41, 39.56], [-11.42, 10.26, 37.64], [-7.02, 7.79, 37.64], [-7.91, 9.64, 35.74], [-10.53, 8.41, 35.74], [-9.64, 6.56, 33.83], [-12.25, 5.33, 33.83], [-7.91, 9.64, 31.93], [-10.53, 8.41, 31.93], [-9.64, 6.56, 30.05], [-7.04, 7.79, 29.97], [-7.89, 9.59, 27.84], [-10.46, 8.5, 28.13], [-9.7, 6.61, 26.48], [-7.24, 7.26, 26.03], [0.89, 4.72, 43.17], [-1.73, 3.49, 43.35], [-0.84, 1.64, 41.53], [-0.01, 6.57, 41.45], [0.87, 4.72, 39.51], [-1.73, 3.48, 39.56], [-2.63, 5.33, 37.64], [-14.03, 9.02, 37.64], [0.88, 4.71, 35.74], [-1.74, 3.48, 35.74], [-0.85, 1.64, 33.83], [-0.01, 6.56, 33.83], [0.88, 4.71, 31.93], [-1.74, 3.48, 31.93], [-0.77, 1.62, 29.99], [-14.02, 9.03, 30.11], [0.93, 4.83, 28.1], [-1.74, 3.43, 28.18], [-0.65, 2.24, 26.06], [-13.96, 9.04, 26.62]], "largest_force_eV_per_A": 0.055}, "run_times": ["structure search with the learned potential PET-MAD and D3 (260 atoms): 922 s on 16 vCPUs (AMD EPYC).", "r²SCAN+rVV10 potentials and edges of a bulk crystal in our DFT code, 2 runs (2 to 8 atoms): 4 to 5 s each on 16 vCPUs (AMD EPYC).", "HSE06 band edges of a bulk crystal in our DFT code, 2 runs (2 to 8 atoms): 5 to 10 s each on 16 vCPUs (Intel Xeon).", "r²SCAN+rVV10 relaxation of a slab in our DFT code, 3 runs (100 to 260 atoms): 59 to 1,998 s each on 16 vCPUs (Intel Xeon).", "r²SCAN+rVV10 single point of a slab in our DFT code (260 atoms): 219 s on 60 vCPUs (Intel Xeon).", "r²SCAN+rVV10 single point of a slab in our DFT code, 2 runs (100 to 160 atoms): 54 to 164 s each on 16 vCPUs (Intel Xeon)."]}